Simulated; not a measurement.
{"formula": "La11Ni4Sn6", "space_group": "C2/m", "property": "plasma frequency and Fermi velocity", "method": {"name": "r²SCAN", "program": "The DFT code and BoltzTraP2 26.3.1", "known_error": "In our tests on 28 metals, its plasma frequencies missed the measured ones by 13% in the median and were mostly too high, most of all in the magnets Fe and FeSn, at 1.7 and 2.6 times the measured."}, "notes": ["BoltzTraP2 interpolated the bands from 1990 irreducible k-points. The sums over the Fermi surface are at 300 K, without spin–orbit coupling. The plasma frequency is Drude's, unscreened. All electrons are taken to have one mean free path λ, which isn't calculated. Correlations that make electrons heavier are left out."], "structure": {"cell": {"a": 19.156, "b": 4.596, "c": 14.777, "beta": 106.74}, "sites": [["La", "2a", 0, 0, 0], ["La", "4i", 0.0933, 0, 0.285], ["La", "4i", 0.1497, 0, 0.8568], ["La", "4i", 0.211, 0, 0.6002], ["La", "4i", 0.3375, 0, 0.9213], ["La", "4i", 0.4533, 0, 0.38], ["Ni", "4i", 0.0561, 0, 0.4762], ["Ni", "4i", 0.246, 0, 0.0428], ["Sn", "4i", 0.2582, 0, 0.2322], ["Sn", "4i", 0.3695, 0, 0.5501], ["Sn", "4i", 0.4843, 0, 0.1507]], "relaxed_in": "r²SCAN", "starting_structure": "a guess, made by putting other elements into another crystal's structure, and relaxing or resizing it with learned potentials"}, "values": {"plasma_frequency_eV": 1.22, "rms_fermi_velocity_1e5_m_per_s": 1.91, "resistivity_times_mean_free_path_1e-16_ohm_m2": 70.4, "lowest_plasma_frequency_eV": 0.67, "highest_plasma_frequency_eV": 1.57, "resistivity_times_mean_free_path_along_best_axis_1e-16_ohm_m2": 48.8, "resistivity_times_mean_free_path_along_worst_axis_1e-16_ohm_m2": 162}, "ground_state": {"method": "r²SCAN", "program": "dft", "energy_above_hull_meV_per_atom": 6, "magnetic_order": "none"}, "notes_on_the_results": {"notes": ["The plasma frequency is 1.57 eV along b, 1.25 along a and 0.67 normal to the ab plane, with a root mean square of 1.22. On their own k-mesh, these sums have 0.46 states per eV and atom at the Fermi level.", "The resistivity times λ is 48.8 × 10⁻¹⁶ Ω m² along b, 62.6 along a and 162 normal to the ab plane, with a harmonic mean of 70.4."]}, "run_times": {"this_property": ["r²SCAN single point with band energies, 11 runs (21 atoms, 96 k-points): from 36 s (bands at 39 k-points) to 7.1 min (bands at 320 k-points) on 16 vCPUs, summing to 35 min.", "BoltzTraP2, band interpolation and Boltzmann transport, 5 runs (21 atoms, 12 bands): from 2 s (39 irreducible k-points) to 17 s (1,990 irreducible k-points) on 4 vCPUs (AMD EPYC), summing to 30 s.", "Together these used 9.4 vCPU-hours."]}}